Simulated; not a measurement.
{"step": "Rh(CH3CH(CH2)CH3)Cl2* → RhCl2* + CH3CH(CH2)CH3*", "abbreviations": {"CH3CH(CH2)CH3": "isobutyl, C4H9"}, "face": "RhAl(110)", "method": "r²SCAN+rVV10 single points in two plane-wave PAW programs, our DFT code and VASP 6.6.1 (at 600 eV, mostly on its GW or hard potentials, with real-space projectors and from a rough start in RPBE), on a saddle and the minima on its two sides, as rev-vdW-DF2 made them from a learned potential's path. They share the slab of 64 atoms, the k-mesh and the smearing. Both values are without spin, so that they can be compared. rev-vdW-DF2 found no moment at the saddle, though r²SCAN may have a lower, magnetic state. The minima needn't be the lowest states of the reactants and products, and a star marks what is adsorbed. This tests the programs, and says nothing of the functional's own error.", "bonded": {"before": "Rh to 2 Al and 2 Rh; Cl to 1 Rh (×2)", "top": "Rh to 2 Al and 2 Rh; C to 1 Al; Cl to 1 Rh (×2)", "after": "Rh to 2 Al and 2 Rh; C to 1 Al and 1 Rh; Cl to 1 Rh (×2)"}, "top_above_the_minimum_before_it_eV": {"our DFT code": 0.814, "VASP": 0.8, "difference": "0.014 eV, 1.7% of their mean size"}, "top_above_the_minimum_after_it_eV": {"our DFT code": 1.042, "VASP": 1.04, "difference": "0.002 eV, 0.2% of their mean size"}, "run_times": ["r²SCAN+rVV10 single point on a slab in our DFT code, with a search for lower electronic states, 3 runs (80 atoms): 94 to 142 s each on 16 vCPUs (AMD EPYC, Intel Xeon)."]}